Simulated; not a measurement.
{"property": "cleavage", "host": "CdSe", "host_structure": "zinc-blende", "plane": "(1 0 0)", "series": ["The cleavage of zinc-blende CdSe", "The cleavage of zinc-blende crystals on (1 0 0)"], "definition": "The work of separation is the energy to part the crystal at a cut, per unit area, and so is the sum of the two new faces' energies. The rigid one moves the two sides apart with no atom relaxed, and the traction is its slope with the opening. The cut is the one with the lowest relaxed work that was found in the plane's own cell, and the lowest work also counts any wider cell that was searched. Griffith's toughness is the stress intensity at which a sharp mode-I crack on this plane releases the lowest work, by anisotropic elasticity in plane strain. It is given as a range over the directions of the crack's front. It leaves out lattice trapping and plastic flow, so a ductile metal's real toughness is far higher. The z axis is the plane's normal, so a slab's upper face is (1 0 0).", "method": "r²SCAN in VASP 6.6.1 (a patched build), on 12 atoms that are 18.4 Å thick, in a cell of 4.33 × 4.33 Å, with about 12.5 Å of vacuum once they're apart. The learned potential PET-MAD ranked 1 cut of the plane's own cell, and searched the lowest for other forms, in 58 relaxations from shakes and bursts of heat. It searched 3 doubled cells and the 2×2 one likewise, for reconstructions and stepped cuts, in 6302 more. r²SCAN then relaxed the starts that are listed, and every value and structure here is DFT's. No atom was added or removed, and a reconstruction of a longer period would be missed. Proposed forms in which a layer peels off were left out, since in a metastable crystal they begin another phase. So were clean faces on which the search's heat or hard shakes had put an atom on another element's site, or sunk one metal below another, which takes diffusion. The slab's middle, with 4 of its atoms, was held as in the crystal. The rest was relaxed on 32 k-points, and the energy is on 72 k-points, with Gaussian smearing of 0.1 eV and, where its faces differ, a dipole correction. A relaxation had that only if the slab has a gap and its two vacuum levels differ by over 1 eV. The closed cell has the same points in the plane, and its cut was opened by lengthening its third vector, with fewer points along that as it opens. All values are from plane waves to 600 eV and the PAW datasets Cd_GW and Se_GW. Stresses were corrected for the basis's Pulay stress. Moments, parallel on each face, were tried on the atoms that lose bonds, in the rigid cut and in any low slab with a gap under 0.6 eV. A magnetic state is given if it's over 4 meV lower, so where moments are just setting in, a traction can be too high by a few per cent of the peak. PBEsol and r²SCAN+rVV10 repeated the key energies, and the traction at r²SCAN's peak, as single points on its structures, strained to their own lattices, but for r²SCAN+rVV10, which is on r²SCAN's. HSE06 repeated the relaxed work on the unstrained structures and 16 k-points, with r²SCAN's change to the finer mesh added. The other functionals had the starting moments of r²SCAN's magnetic states, and tried no others. Bader's charges are from critic2. Neighbours are listed out to 3.24 Å, or to 1.22 times the nearest one's distance if that is more, and gaps are those on the k-mesh. There is no spin–orbit coupling, zero-point motion or temperature.", "known_errors": "On the cases calculated so far, the main method missed its check against published measurements, most of them taken from abstracts or at second hand: Griffith's toughness was off by 31% (0.18 MPa√m) at the median of 37 measured planes of brittle crystals, and too low in 25, and the order was right in 92% of the pairs whose measurements differ by over 30%. The plane of lowest toughness was one that is seen to cleave most readily in 36 of 47 crystals. In a sample of planes, a finer k-mesh or a thicker slab moved the work by under 1%, but by 3% where a face reconstructs deeply. Single points in a second code, our DFT code, on the same structures gave most works within 2%, and all within about 4%. With dispersion a slab still attracts its images: twice the vacuum raised such functionals' works by up to 0.013 J/m², which is 3% of a layered crystal's. A harder search of the wider cells was then added wherever a wider form competes, except in metallic elements, but such a plane may have a still lower one. The traction is that of the cut of the lowest rigid work, and on the learned potential another cut's peak is over 10% lower in 4% of planes.", "doubts": ["Some of these results are doubtful; see the notes after them."], "rigid_work_of_separation_J_per_m2": {"r2SCAN": 2.9, "PBEsol": 2.91, "r2SCAN+rVV10": 3.17}, "relaxed_work_of_separation_J_per_m2": {"r2SCAN": 2.81, "PBEsol": 2.65, "r2SCAN+rVV10": 3.0, "HSE06": 2.82}, "relaxed_work_of_separation_in_a_wider_cell_J_per_m2": {"r2SCAN": 0.939, "PBEsol": 0.879, "r2SCAN+rVV10": 1.131, "HSE06": 0.868}, "agreement_on_the_lowest_work": "The methods span 0.263 J/m², or 28% of their mean size.", "peak_traction_GPa": {"r2SCAN": 16.1, "PBEsol": 15.5, "r2SCAN+rVV10": 16.6}, "agreement_on_the_traction": "The methods span 1.1 GPa, or 7% of their mean size.", "opening_at_the_peak_r2SCAN_ang": 0.97, "Griffith_toughness_r2SCAN_MPa_sqrt_m": [0.202, 0.213], "stiffness_along_the_normal_r2SCAN_GPa": 63, "cut": {"bonds_broken_in_the_cell": "2 Cd–Se of 2.65 Å", "outermost_atoms": "1 Se on the upper face and 1 Cd on the lower", "gap_between_its_atomic_planes_ang": 1.53, "bonds_broken_per_nm2": 10.6, "rigid_work_per_broken_bond_r2SCAN_eV": 1.7}, "perfect_crystal_r2SCAN": {"space_group": "F-43m (216)", "conventional_cell_to_which_the_indices_refer": {"a_ang": 6.13}, "gap_eV": 1.03, "atoms": [{"element": "Cd", "neighbours_ang": "4 Se at 2.654", "bader_charge_e": 0.8}, {"element": "Se", "neighbours_ang": "4 Cd at 2.654", "bader_charge_e": -0.8}]}, "rigid_opening_r2SCAN": {"columns": ["opening_ang", "energy_J_per_m2", "traction_GPa", "gap_eV", "largest_moment_muB"], "rows": ["0 | 0.0 | 0.0 | 1.03 | –", "0.15 | 0.037 | 4.82 | 0.97 | –", "0.3 | 0.141 | 8.81 | 0.86 | –", "0.45 | 0.297 | 11.9 | 0.7 | –", "0.6 | 0.493 | 14.1 | 0.49 | –", "0.8 | 0.795 | 15.7 | 0.17 | –", "0.97 | 1.066 | 16.1 | 0.0 | –", "1.05 | 1.195 | 16.0 | 0.0 | –", "1.4 | 1.731 | 14.0 | 0.0 | –", "1.9 | 2.282 | 8.37 | 0.0 | 0.24", "2.6 | 2.65 | 2.94 | 0.0 | 0.38", "3.6 | 2.8 | 0.67 | 0.0 | 0.45", "apart | 2.904 | – | 0.0 | 0.5"]}, "starts_on_the_coarser_mesh_r2SCAN": [{"start": "the rigid cut", "work_J_per_m2": 3.07}, {"start": "the potential's lowest", "work_J_per_m2": 2.91}, {"start": "a trial of moments", "work_J_per_m2": 2.92}, {"start": "a trial of moments", "work_J_per_m2": 2.81, "ended": "as the one given"}, {"start": "a shake of the best", "work_J_per_m2": 2.81}, {"start": "the potential's lowest", "cells": 2, "cut": "another, which is stepped", "work_J_per_m2": 0.94, "ended": "as the one given"}, {"start": "the potential's lowest", "cells": 2, "cut": "another, which is stepped", "work_J_per_m2": 1.2}, {"start": "the potential's lowest", "cells": 2, "work_J_per_m2": 1.66}, {"start": "a shake of the best", "cells": 2, "cut": "another, which is stepped", "work_J_per_m2": 0.94}], "relaxed_slab_r2SCAN": {"slab_gap_eV": 0.0, "work_function_eV": {"upper_face": 6.47, "lower_face": 3.77}, "moment_muB_per_cell": 0.88, "outermost_atoms_of_the_upper_face": [{"element": "Se", "depth_ang": 0.0, "moved_outwards_ang": 0.01, "moved_sideways_ang": 0.0, "neighbours_ang": "2 Cd at 2.627", "bader_charge_e": -0.42, "moment_muB": 0.48}, {"element": "Cd", "depth_ang": 1.48, "moved_outwards_ang": 0.06, "moved_sideways_ang": 0.0, "neighbours_ang": "2 Se at 2.627, 2 Se at 2.692", "bader_charge_e": 0.78, "moment_muB": -0.01}], "outermost_atoms_of_the_lower_face": [{"element": "Cd", "depth_ang": 0.0, "moved_outwards_ang": -0.92, "moved_sideways_ang": 1.66, "neighbours_ang": "2 Se at 2.774, 2 Cd at 3.068", "bader_charge_e": 0.5, "moment_muB": 0.0}, {"element": "Se", "depth_ang": 0.28, "moved_outwards_ang": 0.33, "moved_sideways_ang": 0.05, "neighbours_ang": "1 Cd at 2.743, 2 Cd at 2.774, 1 Cd at 2.916", "bader_charge_e": -0.79, "moment_muB": 0.0}, {"element": "Cd", "depth_ang": 2.09, "moved_outwards_ang": 0.05, "moved_sideways_ang": 0.06, "neighbours_ang": "2 Se at 2.650, 1 Se at 2.743, 1 Se at 2.916, 2 Cd at 3.068", "bader_charge_e": 0.72, "moment_muB": 0.0}], "structure": {"cell_ang": [[4.335, 0.0, 0.0], [0.0, 4.335, 0.0], [0.0, 0.0, 29.4]], "atoms_ang": ["Cd 2.167 3.826 7.171", "Se 0.000 2.117 7.448", "Cd 4.335 4.397 9.265", "Se 2.167 4.334 10.789", "Cd 6.502 6.502 12.380", "Se 4.335 6.502 13.912", "Cd 8.669 8.669 15.445", "Se 6.502 8.669 16.977", "Cd 10.836 10.836 18.565", "Se 8.669 10.836 20.039", "Cd 13.004 13.003 21.636", "Se 10.836 13.003 23.120"]}}, "slab_in_the_wider_cell_r2SCAN": {"cell": "6.13 × 6.13 Å", "sort": "a stepped cut, which shares the atoms otherwise between the sides", "slab_gap_eV": 1.56, "ionisation_energy_of_the_highest_filled_level_which_may_be_a_surface_state_eV": 5.79, "outermost_atoms_of_either_face": [{"element": "Cd", "depth_ang": 0.0, "neighbours_ang": "2 Se at 2.450", "bader_charge_e": 0.65}, {"element": "Se", "depth_ang": 0.14, "neighbours_ang": "1 Cd at 2.450, 2 Cd at 2.690", "bader_charge_e": -0.68}, {"element": "Cd", "depth_ang": 1.71, "neighbours_ang": "2 Se at 2.665, 2 Se at 2.690", "bader_charge_e": 0.76}], "structure": {"cell_ang": [[4.335, -4.335, 0.0], [4.335, 4.335, 0.0], [0.0, 0.0, 30.9]], "atoms_ang": ["Cd -2.165 -2.168 7.586", "Cd 0.002 -4.335 9.295", "Se -4.611 -2.168 7.726", "Se 0.281 -2.168 7.726", "Cd -4.333 -4.335 9.295", "Cd -2.165 -6.502 12.365", "Se -6.500 -4.356 10.846", "Se -2.165 -4.314 10.846", "Cd -6.500 -6.502 12.393", "Cd -4.333 -8.670 15.444", "Se -8.667 -6.502 13.912", "Se -4.333 -6.502 13.912", "Cd -8.667 -8.670 15.444", "Cd -6.500 -10.837 18.496", "Se -10.834 -8.670 16.977", "Se -6.500 -8.670 16.977", "Cd -10.834 -10.837 18.524", "Cd -8.667 -13.004 21.594", "Se -13.023 -10.837 20.043", "Se -8.646 -10.837 20.043", "Cd -13.002 -13.004 21.594", "Cd -10.834 -15.171 23.303", "Se -15.169 -13.283 23.163", "Se -10.834 -12.725 23.163"]}}, "notes_on_the_results": {"doubts": ["From either of two starts, a single point for PBEsol's value kept under half the moments of the state that it repeats, so it may be another magnetic state's.", "The narrow slab relaxed without the dipole correction, though its faces' levels differ by 2.7 eV. With it its ions would move a little, and those levels with them.", "The cut's two faces differ, and charge or a field can pass between them through so thin a slab. The work may then depend on its thickness. The rigid cut has no gap, as is usual for a polar cut, whose work may be much lower with a stepped cut in a larger cell than was searched."]}, "run_times": ["r²SCAN relaxation of the crystal, in VASP (2 atoms): 182 s on 16 vCPUs (AMD EPYC).", "a search of cuts and their faces on the learned potential PET-MAD (12 atoms): 134 s on 16 vCPUs (AMD EPYC).", "r²SCAN relaxation of a slab, in VASP, 10 runs (12 to 24 atoms): 380 to 2,620 s each on 16 vCPUs (AMD EPYC, Intel Xeon).", "r²SCAN trial of moments, in VASP (12 atoms): 717 s on 16 vCPUs (AMD EPYC).", "r²SCAN relaxation of a slab, from a shake, in VASP, 2 runs (12 to 24 atoms): 727 to 1,951 s each on 16 vCPUs (AMD EPYC).", "r²SCAN single point of the closed cell, in VASP, 2 runs (12 atoms): 40 to 140 s each on 16 vCPUs (AMD EPYC, Intel Xeon).", "r²SCAN single point of a slab, in VASP, 7 runs (12 to 24 atoms): 256 to 3,419 s each on 16 vCPUs (AMD EPYC, Intel Xeon).", "r²SCAN single point of a partly opened cut, in VASP, 11 runs (12 atoms): 147 to 1,544 s each on 16 vCPUs (AMD EPYC, Intel Xeon).", "PBEsol relaxation of the crystal, in VASP (2 atoms): 34 s on 16 vCPUs (Intel Xeon).", "PBEsol single point of the closed cell, in VASP (12 atoms): 115 s on 16 vCPUs (Intel Xeon).", "PBEsol single point of a slab, in VASP, 7 runs (12 to 24 atoms): 316 to 1,651 s each on 16 vCPUs (AMD EPYC, Intel Xeon).", "PBEsol single point of a partly opened cut, in VASP (12 atoms): 116 s on 16 vCPUs (Intel Xeon).", "r²SCAN+rVV10 single point of the closed cell, in VASP (12 atoms): 213 s on 16 vCPUs (Intel Xeon).", "r²SCAN+rVV10 single point of a slab, in VASP, 5 runs (12 to 24 atoms): 650 to 3,627 s each on 16 vCPUs (AMD EPYC, Intel Xeon).", "r²SCAN+rVV10 single point of a partly opened cut, in VASP (12 atoms): 483 s on 16 vCPUs (Intel Xeon).", "HSE06 single point of the closed cell, in VASP (12 atoms): 539 s on 32 vCPUs (AMD EPYC).", "HSE06 single point of a slab, in VASP, 3 runs (12 to 24 atoms): 2,126 to 6,807 s each on 32 vCPUs (AMD EPYC, Intel Xeon).", "a search of faces in a wider cell on the learned potential PET-MAD, 8 runs (24 to 48 atoms): 592 to 10,737 s each on 16 vCPUs (AMD EPYC, Intel Xeon).", "a single point, in VASP, with no result as it passed its time limit: 36,004 s on 32 vCPUs (AMD EPYC).", "r²SCAN phonons and stiffness of the unstrained crystal, in VASP (32 atoms): 2,410 s on 32 vCPUs (AMD EPYC)."]}